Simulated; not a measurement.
{"formula": "Sr4InSn3", "space_group": "Pmm2", "property": "orbital make-up of the electronic states", "method": {"name": "r²SCAN, with Löwdin's projections of the states", "program": "our DFT code", "known_error": "In our tests on 61 crystals, our DFT code and VASP agreed within 0.05 eV on a centre and 1 point on a share nine times in ten, but another choice of orbitals often changes a share by 10 to 60% of itself, and typically moves a centre by 0.1 eV, or by 0.3 for an early metal's d and 0.7 for a metal's p."}, "notes": ["Our DFT code projects the states on free atoms' orbitals, made orthogonal by Löwdin's method, and our own script averages over energy, so counts and shares are approximate.", "A shell's centre is the mean energy of the middle 80% of its filled states, over all its element's atoms, and its marks are the means around their 10% and 90% points. Its count includes its share of the bonds, so a formally empty shell has one too.", "Energies are from the Fermi level, and states are counted down to −17 eV. A shell may have gaps between its marks, so its centre is a mean and needn't be a level. Weight in a distant band can pull a mark far out, and the centre too.", "Densities of states are of both spins, and are converged to about 5%, except beside narrow peaks and in dips. Those at the Fermi level are averaged over about 0.1 eV, so beside a steep edge they take in its tail.", "The rest of the states lies in shells that aren't named, such as most elements' outer s, or in no orbital, as between the atoms. Most metals' empty p shells aren't projected on, so their neighbours' counts and shares take in part of that weight.", "The empty d shell of Sr is projected on for the shares, and not for the counts.", "The d shell of Sr is wide enough to take in part of the neighbours' states, so its weight at the Fermi level can be too high.", "These states are calculated without spin–orbit coupling, which would split In 5p and Sn 5p."], "values": {"filled_shells": {"In 5s": {"electrons_per_atom": 1.5, "centre_eV": -5.22, "lower_mark_eV": -7.8, "upper_mark_eV": -2.5}, "In 5p": {"electrons_per_atom": 2.8, "centre_eV": -1.45, "lower_mark_eV": -5.0, "upper_mark_eV": -0.4}, "Sn 5s": {"electrons_per_atom": 1.6, "centre_eV": -7.24, "lower_mark_eV": -9.0, "upper_mark_eV": -4.3}, "Sn 5p": {"electrons_per_atom": 3.6, "centre_eV": -1.91, "lower_mark_eV": -4.5, "upper_mark_eV": -0.7}}, "states_at_the_fermi_level_per_eV_per_atom": 0.26, "mean_states_per_eV_per_atom_in_ranges_from_the_fermi_level": {"−1.5 to 0 eV": 0.58, "−0.3 to 0 eV": 0.23, "0 to 0.3 eV": 0.29, "0 to 1.5 eV": 0.55}, "shares_at_the_fermi_level_percent": {"Sr 4d": 49, "Sn 5p": 23, "In 5p": 20, "Sn 5s": 2, "In 5s": 1, "the rest": 5}, "states_at_the_fermi_level_per_eV_per_atom_of_its_element": {"Sr 4d": 0.25, "In 5s": 0.013, "In 5p": 0.41, "Sn 5s": 0.012, "Sn 5p": 0.16}}, "structure": {"cell": {"a": 4.613, "b": 5.039, "c": 12.139}, "sites": [["Sr", "1a", 0, 0, 0], ["Sr", "1b", 0, 0.5, 0.4984], ["Sr", "1c", 0.5, 0, 0.2717], ["Sr", "1d", 0.5, 0.5, 0.7703], ["In", "1a", 0, 0, 0.7112], ["Sn", "1b", 0, 0.5, 0.2117], ["Sn", "1c", 0.5, 0, 0.5579], ["Sn", "1d", 0.5, 0.5, 0.0586]], "relaxed_in": "r²SCAN", "starting_structure": "a guess, made by putting other elements into another crystal's structure, and relaxing or resizing it with learned potentials"}, "ground_state": {"method": "r²SCAN", "program": "our DFT code", "energy_above_hull_meV_per_atom": 0, "magnetic_order": "none"}, "notes_on_the_results": {"notes": ["Within 1.5 eV of the Fermi level the density of states, per eV and atom and averaged over about 0.1 eV, is highest (0.81) at −0.85 eV. It stays above half of that from −2.98 to −0.48 eV, which reaches beyond those 1.5 eV. Within 1.5 eV of the Fermi level it is lowest (0.23) at −0.15 eV."]}, "run_times": {"this_property": ["Our DFT code, r²SCAN single point with density of states, 2 runs (8 atoms, 168 k-points, 1,092-point k-mesh for the density of states): 49 to 58 s each on 16 vCPUs (AMD EPYC).", "Of these, the runs added for the analysis of the shells (methods run: r²SCAN) used 15 vCPU-minutes.", "Of these, the runs added for the analysis of the Fermi level (methods run: r²SCAN) used 13 vCPU-minutes.", "A calculation may also rest on runs that weren't added for it."]}}